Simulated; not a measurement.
{"series": "Paramagnetic defects on a site of Hf in monoclinic HfO₂, at the charge +2", "what_changes": "what is there (a small v is a vacancy)", "about": "These values are gathered from the members' own records, and the series may have further members that aren't given here. A pair of members is compared in the methods that have both. The methods disagree on it if two put it in opposite orders, each by more than any stated margin, and it's otherwise too close to tell if one is within that margin. Signs are counted likewise. A percentage is null where the mean size is within the margin. Agreement between methods doesn't show that they're right.", "quantities": [{"quantity": "the principal hyperfine coupling of ¹⁷⁷Hf, for the shell and along the axis where it's largest in HSE06, in MHz", "methods_and_checks": ["These are calculated by DFT in VASP, in HSE06, a dielectric-dependent PBE0, r²SCAN and PBEsol, all at HSE06's static structure, with no spin–orbit coupling. Even in the hybrids, a small isotropic part can be off by tens of per cent or more for that reason, as each record's tests on radicals show. Each cell has one k-point. For the same spin density a coupling goes as 1/S. Against measured couplings, HSE06's median error in size was 7% for nuclei other than transition-metal guests' own, which passed our check, and 39% for those, which missed it: d³ and d⁵ ions were too small, and the d⁷ and d⁸ ions of Co, Ni and Cu too large."], "members": [{"member": "Ag_Hf, S = 1/2", "HSE06": -19.8, "DD-PBE0": -19.3, "r²SCAN": -18.9, "PBEsol": -14.5}, {"member": "Au_Hf, S = 1/2", "HSE06": -19.4, "DD-PBE0": -19.0, "r²SCAN": -18.8, "PBEsol": -14.2}, {"member": "Co_Hf, S = 3/2", "note": "another state is close; perhaps not the lowest state. In PBEsol its spin has another shape than in HSE06, and is probably another state's.", "HSE06": -9.86, "DD-PBE0": -9.57, "r²SCAN": -9.99, "PBEsol": -6.93}, {"member": "Cr_Hf, S = 1", "note": "a core term was replaced from the other methods; perhaps not the lowest state", "HSE06": 20.5, "DD-PBE0": 20.9, "r²SCAN": 21.4, "PBEsol": 24.8}, {"member": "Fe_Hf, S = 3", "note": "perhaps not the lowest state", "HSE06": -5.26, "DD-PBE0": -5.12, "r²SCAN": -5.23, "PBEsol": -3.82}, {"member": "Ir_Hf, S = 3/2", "note": "another state is close; the PAW file's error in its metal's a is large", "HSE06": 7.95, "DD-PBE0": 8.15, "r²SCAN": 8.13, "PBEsol": 9.1}, {"member": "La_Hf, S = 3/2", "note": "perhaps not the lowest state", "HSE06": -8.87, "DD-PBE0": -8.59, "r²SCAN": -8.24, "PBEsol": -6.63}, {"member": "Mn_Hf, S = 5/2", "HSE06": -5.73, "DD-PBE0": -5.57, "r²SCAN": -5.57, "PBEsol": -4.19}, {"member": "Ni_Hf, S = 1", "note": "the PAW file's error in its metal's a is large; perhaps not the lowest state", "HSE06": -14.8, "DD-PBE0": -14.4, "r²SCAN": -14.6, "PBEsol": -11.3}, {"member": "Os_Hf, S = 1", "note": "the PAW file's error in its metal's a is large", "HSE06": 10.0, "DD-PBE0": 10.2, "r²SCAN": 10.0, "PBEsol": 11.1}, {"member": "Pd_Hf, S = 1", "HSE06": -15.0, "DD-PBE0": -14.7, "r²SCAN": -14.7, "PBEsol": -11.7}, {"member": "Re_Hf, S = 1/2", "HSE06": 27.2, "DD-PBE0": 27.6, "r²SCAN": 28.2, "PBEsol": 31.1}, {"member": "Rh_Hf, S = 3/2", "note": "perhaps not the lowest state", "HSE06": -6.12, "DD-PBE0": -5.95, "r²SCAN": -5.61, "PBEsol": -3.31}, {"member": "Ru_Hf, S = 1", "HSE06": 7.63, "DD-PBE0": 7.72, "r²SCAN": 7.68, "PBEsol": 8.02}, {"member": "Tc_Hf, S = 1/2", "HSE06": 23.0, "DD-PBE0": 23.3, "r²SCAN": 24.2, "PBEsol": 26.2}, {"member": "V_Hf, S = 1/2", "note": "perhaps not the lowest state", "HSE06": -19.6, "DD-PBE0": -19.1, "r²SCAN": -18.6, "PBEsol": -14.2}], "agreement": {"margin": 1.0, "all methods": {"on_each_member's_sign": {"agree": 16, "disagree": 0}, "on_each_pair's_order": {"agree": 111, "disagree": 0, "too_close_to_tell": 9}}, "DD-PBE0 against HSE06": {"on_each_member's_sign": {"agree": 16, "disagree": 0}, "on_each_pair's_order": {"agree": 111, "disagree": 0, "too_close_to_tell": 9}, "mean_difference": 0.296, "mean_absolute_difference_as_percent_of_the_mean_size": 2.1, "mean_absolute_difference_in_changes_between_members_as_percent_of_their_mean_size": 0.8}, "r²SCAN against HSE06": {"on_each_member's_sign": {"agree": 16, "disagree": 0}, "on_each_pair's_order": {"agree": 111, "disagree": 0, "too_close_to_tell": 9}, "mean_difference": 0.471, "mean_absolute_difference_as_percent_of_the_mean_size": 3.5, "mean_absolute_difference_in_changes_between_members_as_percent_of_their_mean_size": 2.8}, "PBEsol against HSE06": {"on_each_member's_sign": {"agree": 16, "disagree": 0}, "on_each_pair's_order": {"agree": 111, "disagree": 0, "too_close_to_tell": 9}, "mean_difference": 2.98, "mean_absolute_difference_as_percent_of_the_mean_size": 21.6, "mean_absolute_difference_in_changes_between_members_as_percent_of_their_mean_size": 10.3}}}, {"quantity": "the principal hyperfine coupling of ¹⁷O, for the shell and along the axis where it's largest in HSE06, in MHz", "methods_and_checks": ["These are calculated by DFT in VASP, in HSE06, a dielectric-dependent PBE0, r²SCAN and PBEsol, all at HSE06's static structure, with no spin–orbit coupling. Even in the hybrids, a small isotropic part can be off by tens of per cent or more for that reason, as each record's tests on radicals show. Each cell has one k-point. For the same spin density a coupling goes as 1/S. Against measured couplings, HSE06's median error in size was 7% for nuclei other than transition-metal guests' own, which passed our check, and 39% for those, which missed it: d³ and d⁵ ions were too small, and the d⁷ and d⁸ ions of Co, Ni and Cu too large."], "members": [{"member": "Ag_Hf, S = 1/2", "HSE06": -288.0, "DD-PBE0": -280.0, "r²SCAN": -297.0, "PBEsol": -180.0}, {"member": "Au_Hf, S = 1/2", "HSE06": -289.0, "DD-PBE0": -282.0, "r²SCAN": -299.0, "PBEsol": -180.0}, {"member": "Co_Hf, S = 3/2", "note": "another state is close; perhaps not the lowest state. In PBEsol its spin has another shape than in HSE06, and is probably another state's.", "HSE06": -108.0, "DD-PBE0": -106.0, "r²SCAN": -109.0, "PBEsol": -46.7}, {"member": "Cr_Hf, S = 1", "note": "a core term was replaced from the other methods; perhaps not the lowest state", "HSE06": -148.0, "DD-PBE0": -144.0, "r²SCAN": -156.0, "PBEsol": -98.3}, {"member": "Fe_Hf, S = 3", "note": "perhaps not the lowest state", "HSE06": -56.6, "DD-PBE0": -55.6, "r²SCAN": -61.6, "PBEsol": -37.9}, {"member": "Ir_Hf, S = 3/2", "note": "another state is close; the PAW file's error in its metal's a is large", "HSE06": -31.9, "DD-PBE0": -30.5, "PBEsol": -21.7}, {"member": "La_Hf, S = 3/2", "note": "perhaps not the lowest state", "HSE06": -95.6, "DD-PBE0": -93.1, "r²SCAN": -96.2, "PBEsol": -55.9}, {"member": "Mn_Hf, S = 5/2", "HSE06": -61.5, "DD-PBE0": -60.0, "r²SCAN": -62.4, "PBEsol": -32.4}, {"member": "Ni_Hf, S = 1", "note": "the PAW file's error in its metal's a is large; perhaps not the lowest state", "HSE06": -160.0, "DD-PBE0": -157.0, "r²SCAN": -170.0, "PBEsol": -83.8}, {"member": "Os_Hf, S = 1", "note": "the PAW file's error in its metal's a is large", "HSE06": -28.7, "DD-PBE0": -28.0, "r²SCAN": -32.2, "PBEsol": -23.4}, {"member": "Pd_Hf, S = 1", "HSE06": -155.0, "DD-PBE0": -150.0, "r²SCAN": -150.0, "PBEsol": -81.6}, {"member": "Re_Hf, S = 1/2", "HSE06": -24.2, "DD-PBE0": -23.9, "r²SCAN": -26.3, "PBEsol": -20.3}, {"member": "Rh_Hf, S = 3/2", "note": "perhaps not the lowest state", "HSE06": -96.4, "DD-PBE0": -94.0, "r²SCAN": -97.9, "PBEsol": -55.0}, {"member": "Ru_Hf, S = 1", "HSE06": -37.1, "DD-PBE0": -36.3, "r²SCAN": -39.7, "PBEsol": -29.3}, {"member": "Tc_Hf, S = 1/2", "HSE06": -31.0, "DD-PBE0": -30.5, "r²SCAN": -32.0, "PBEsol": -25.7}, {"member": "V_Hf, S = 1/2", "note": "perhaps not the lowest state", "HSE06": -284.0, "DD-PBE0": -276.0, "r²SCAN": -298.0, "PBEsol": -189.0}]}]}